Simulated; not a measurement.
{"formula": "K4AgAt3", "space_group": "Cmmm", "property": "effective masses", "method": {"name": "r²SCAN+rVV10 without spin–orbit coupling or phonons, as the bare bands' conductivity masses, averaged over each edge's carriers at 300 K", "program": "The DFT code and BoltzTraP2 26.3.1", "known_error": "In our tests against HSE06 with spin–orbit coupling, r²SCAN's mean masses were 8% off for the electrons of 12 semiconductors and 13% off for the holes of nine, which were mostly too light."}, "notes": ["A carrier's mass is the harmonic mean over directions.", "The distance to the next band is the least at one k-point, among the states within 0.1 eV of the edge.", "Spin–orbit coupling on its heavy atoms can change the masses markedly.", "Coordinates of k are in the reciprocal axes of the conventional cell.", "The remaining notes are on the crystal's structure and ground state.", "Nearly all the compounds of At from which the hull is built are copies of like elements' compounds, so a missing competing phase is likelier than usual.", "Spin–orbit coupling, left out unless a result names it, is strong in At. In our r²SCAN tests it raised four astatides' formation energies by 0.2 eV per At atom, lowered KAtF₄'s by as much, and narrowed the astatides' gaps by up to 0.9 eV.", "The gap in r²SCAN+rVV10 is typically 20 to 30% too narrow, by our tests."], "structure": {"cell": {"a": 10.077, "b": 14.23, "c": 5.021}, "sites": [["K", "4g", 0.2564, 0, 0], ["K", "4j", 0, 0.2534, 0.5], ["Ag", "2c", 0.5, 0, 0.5], ["At", "2d", 0, 0, 0.5], ["At", "4e", 0.25, 0.25, 0]], "relaxed_in": "r²SCAN+rVV10", "starting_structure": "a guess, made by putting other elements into a known structure and scaling its cell"}, "values": {"electron_mass_mₑ": 0.53, "electron_masses_by_direction_mₑ": {"along c": 0.29, "along b": 0.68, "along a": 1.4}, "electron_density_of_states_mass_mₑ": 0.63, "effective_density_of_conduction_states_at_300_K_per_cm3": 1.3e+19, "conduction_bottom_at": "zone-boundary point k = (0, 0, 0.5)", "distance_to_the_next_conduction_band_eV": 0.9, "hole_mass_mₑ": 1.8, "hole_masses_by_direction_mₑ": {"along c": 0.75, "along b": 4.5, "along a": 8.7}, "hole_density_of_states_mass_mₑ": 2.8, "effective_density_of_valence_states_at_300_K_per_cm3": 1.2e+20, "valence_top_at": "zone-boundary point k = (0, 0, 0.5)", "distance_to_the_next_valence_band_eV": 1.62}, "ground_state": {"method": "r²SCAN+rVV10", "program": "dft", "energy_above_hull_meV_per_atom": 83, "magnetic_order": "none"}, "run_times": {"this_property": ["r²SCAN+rVV10 single point with band energies, 2 runs (8 atoms, 32 k-points): 27 s (bands at 1 k-point) and 41 s (bands at 33 k-points) on 4 vCPUs (Intel Xeon).", "r²SCAN+rVV10 single point with band energies, 5 runs (8 atoms, 32 k-points): from 20 s (bands at 109 k-points) to 62 s (bands at 320 k-points) on 16 vCPUs (Intel Xeon), summing to 3.4 min.", "BoltzTraP2, band interpolation and Boltzmann transport (8 atoms, 2 bands, 510 irreducible k-points): 7 s on 4 vCPUs (AMD EPYC).", "Together these used 59 vCPU-minutes."]}}